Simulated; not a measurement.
{"formula": "V3MnAl2", "space_group": "P4mm", "property": "Bader charges", "method": {"name": "r²SCAN, with Bader's analysis of the density", "program": "our DFT code", "known_error": "In our tests on over 100 crystals, our DFT code's and VASP's mean charges of an element differed by 0.01 e in the median, and by about 0.3 e at most, in perchlorates, where our DFT code's match a calculation with all the electrons."}, "notes": ["Sites are numbered by element in the order of the structure's list, and are given only where an element's atoms differ by 0.05 e or more.", "A Bader charge is not an oxidation state: in a salt it's usually smaller, and in an alloy it also counts how the atoms share the space.", "Our own script averages the atoms' charges, and gives any maximum of the density on a bond between two like atoms of a non-metal or metalloid to those atoms.", "Electrons between the atoms, as in an electride, count as an atom's unless the density has a maximum there.", "The remaining notes are on the crystal's structure and ground state.", "r²SCAN can give a metal moments that are too large, or that the real one lacks, and can choose the wrong order.", "r²SCAN's large moments on V made several metals' volumes over 5% too large in our tests."], "structure": {"cell": {"a": 3.161, "c": 8.567}, "sites": [["V", "1a", 0, 0, 0], ["V", "1a", 0, 0, 0.3619], ["V", "1b", 0.5, 0.5, 0.5028], ["Mn", "1b", 0.5, 0.5, 0.8541], ["Al", "1a", 0, 0, 0.6775], ["Al", "1b", 0.5, 0.5, 0.1833]], "relaxed_in": "r²SCAN", "starting_structure": "a guess, made by putting other elements into another crystal's structure, and relaxing or resizing it with learned potentials"}, "values": {"mean_charges_e": {"V": 0.17, "Mn": -0.62, "Al": 0.06}, "charges_of_unlike_sites_e": {"V1": 0.36, "V2": 0.09, "V3": 0.06, "Al1": 0.19, "Al2": -0.07}, "mean_basin_volumes_Å3": {"V": 13.5, "Mn": 16.2, "Al": 14.4}}, "ground_state": {"method": "r²SCAN", "program": "our DFT code", "energy_above_hull_meV_per_atom": 36, "magnetic_order": "ferrimagnetic"}, "run_times": {"this_property": ["Our DFT code, r²SCAN single point with Bader charges (6 atoms, 968 k-points, spin-polarised): 73 s on 4 vCPUs (AMD EPYC)."]}}